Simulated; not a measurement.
{"material": "Fm-3m YB₁₂(110) on P3₁21 Te(10-10)", "family": "metals on semiconductors and insulators", "design": {"substrate": "Te", "film": "YB12", "fit": 1}, "method": "One abrupt interface between two stoichiometric slabs in vacuum, at 0 K, with the film strained to the substrate. Indices are on the axes of each space group's standard setting. Each crystal was relaxed beforehand in r²SCAN+rVV10 in VASP. The learned potential PET-MAD ranked its faces and endings, and with D3 chose the arrangement, and but for magnetic metals and some other magnets set the film's thinning and inner displacements and each slab's far face, which DFT holds as they are. r²SCAN+rVV10 in our DFT code (PAW, 480 eV, dipole correction) relaxed up to 6 Å on each side of the interface, and the same atoms of each slab alone, for up to three pairs of endings. The values are those of the pair with the highest work of separation less the cost of its two cuts, which is the potential's less what the bare slabs gain in DFT. Band edges are those of the unstrained bulk crystals in HSE06, plus any spin–orbit shift from r²SCAN in VASP, lined up by the atoms' potentials in each slab's middle, and followed to the interface along any field there.", "check_against_measurements": {"summary": "The barriers were compared with published measurements on 249 pairs, whatever face was measured and with a pair's two barriers related by its measured gap, and were 0.45 eV off for electrons and 0.53 for holes (root mean square), with the largest misses on wide gaps. Their differences between two substrates under one metal beat predicting none, though for electrons only narrowly without the gaps of over 5 eV, but those between two metals on one substrate didn't: they were 0.44 eV off against 0.38, though 70% of those measured at 0.2 eV or more had the right sign. The works were compared with those of 62 pairs, mostly from liquid drops on ceramics or glass and then raised by 28% (the median by which the solid metals' calculated surface energies exceed their liquids' measured surface tensions), and were 0.76 J/m² too high on average, most of all on nitrides, SiC and diamond, and their differences were worse than predicting none (1.04 against 0.54 J/m²). The dipole is unchecked. Where two metals' barriers were calculated to differ by 0.65 eV or more, the measured difference was typically a third of that, so a ranking of metals is the calculation's, and may not hold in real contacts. The 25 electron barriers that were calculated at 0.6 eV or less, with 1.5 eV or more for holes, were 0.5 eV too low on average. About a fifth of the library was added after this comparison: most of its magnets, ordered alloys and semimetals, every crystal of over 24 atoms, and those with Pr, Nd or a noble gas. Eleven electron barriers with those metals, seven of them Cr's, were then 0.77 eV off, or 0.43 without Cr on BN, which was 2.2 eV too low. Three more were stopped unfinished.", "properties": {"electron barrier": {"bar": "missed, with an error in a change of substrate of 0.63 eV, against a bar of 0.40 and 1.31 for predicting no change", "least_change_taken_as_resolved": "0.65 eV"}, "hole barrier": {"bar": "missed, with an error in a change of substrate of 0.80 eV, against a bar of 0.40 and 1.71 for predicting no change", "least_change_taken_as_resolved": "0.8 eV"}}, "failed": {"a barrier's change between two metals on one substrate": "an error of 0.44 eV, against a bar of 0.40 and 0.38 for predicting no change", "work of separation": "an error in a change of 1.04 J/m², against a bar of 0.45 and 0.54 for predicting no change"}}, "known_limit": "Against measurements of liquid metals on crystals with a gap, this method's works of separation did worse than predicting no change. They are those of ideal, clean faces, and can be many times the measured ones, above all on diamond, SiC and nitrides.", "warnings": ["Nothing tests how far the two crystals would react in time, or whether this interface could be grown. Other faces, endings or oxygen contents can give very different values."], "caution": "Some of these results are doubtful; see the notes after them.", "substrate": {"formula": "Te", "space_group": "P3_121", "lattice_lengths_A": [4.467, 4.467, 5.95], "face": "(10-10)", "cells_in_the_ending": 1, "outer_planes_before_relaxing": "Te, Te at 1.0 Å, Te at 2.1 Å", "hse06_gap_eV": 0.41, "r2scan_rvv10_gap_without_spin_orbit_coupling_eV": 0.34, "spin_orbit_coupling_included": true, "bare_ionisation_energy_eV": 4.7, "bare_electron_affinity_eV": 4.29}, "film": {"formula": "YB12", "space_group": "Fm-3m", "lattice_lengths_A": [7.488, 7.488, 7.488], "face": "(110)", "cells_in_the_ending": 1, "outer_planes_before_relaxing": "YB₂, B₅ at 0.9 Å, B₅ at 1.8 Å, YB₂ at 2.6 Å", "on_the_relaxed_bare_face": "each element's outermost atom lies at a depth of 0.0 Å for Y and 0.2 Å for B", "note": "The lattice lengths are the unstrained crystal's, and the bare levels the strained film's.", "bare_work_function_eV": 3.41}, "fit": "2 cells of YB₁₂(110) on 3 of Te(10-10), with [001] along [1-21-3], in 79.7 Å² and 158 atoms; the film is strained by +3.3% and −2.7% in the plane and +0.3% along its normal", "values": {"electron_barrier_eV": 0.46, "hole_barrier_eV": -0.05, "work_of_separation_J_per_m2": 1.48, "shortest_distance_across_A": 2.24, "interface_dipole_eV": -1.34}, "standard_errors": {"work_of_separation_J_per_m2": 0.03, "electron_barrier_eV": 0.25, "hole_barrier_eV": 0.25, "interface_dipole_eV": 1.18, "shortest_distance_across_A": 0.02}, "definitions": {"electron_barrier_eV": "The substrate's conduction edge less the Fermi level.", "hole_barrier_eV": "The Fermi level less the substrate's valence edge.", "work_of_separation_J_per_m2": "The energy to part the interface into two relaxed slabs, with the film still strained.", "shortest_distance_across_A": "The shortest distance between an atom of the substrate and one of the film.", "interface_dipole_eV": "How far joining raises the film's levels against the substrate's, from where a common vacuum level puts them.", "standard_errors": "Rough allowances for tied endings, a field in a slab, charge in r²SCAN's bands or a semimetal's gap on the k-mesh. They aren't statistical, and leave out the method's own error."}, "search": ["the learned potential PET-MAD, with D3's dispersion, relaxed 32 placings of 3 pairs of endings, and has a work of separation of 1.79 J/m² for this one", "Te ends, before relaxing and in one cell of its face, in Te, Te at 1.0 Å, Te at 2.1 Å", "YB₁₂ ends, before relaxing and in one cell of its face, in YB₂, B₅ at 0.9 Å, B₅ at 1.8 Å, YB₂ at 2.6 Å"], "other_endings": ["in the same DFT with YB₁₂ ending in B₅, B₅ at 0.9 Å, YB₂ at 1.8 Å, B₅ at 2.7 Å, which ranks 0.03 J/m² behind: electron barrier 0.15 eV, hole barrier 0.26 eV, dipole +0.97 eV and work of separation 1.42 J/m², with a bare work function of 5.42 eV for YB₁₂ and B–Te nearest across (its joined cell's furthest atom, of Te, moved 1.54 Å; less sure, for charge in r²SCAN's own bands, a rearranged joined cell and the start of a reaction or of mixing)", "in the same DFT with YB₁₂ ending in B₂, B₃ at 0.9 Å, YB₂ at 1.8 Å, B₅ at 2.6 Å (the cut goes through a plane of B₅, and leaves it partly filled, with B₂), which ranks 0.57 J/m² behind: electron barrier 0.29 eV, hole barrier 0.12 eV, dipole +0.67 eV and work of separation 1.07 J/m², with a bare work function of 5.26 eV for YB₁₂ and B–Te nearest across (its joined cell's furthest atom, of Te, moved 2.32 Å; less sure, for a rearranged joined cell and a rearranged bare slab)", "another pair of endings ties with the first, in this ranking or in the potential's alone, so its values could have come first"], "bonding": "shortest distance across 2.24 Å (B–Te, the film's atom first); contacts within 1.17 times their covalent radii and 0.7 Å of both atoms' shortest: B–Te 10.0 per nm² at 2.24–2.50 Å, Y–Te 5.0 per nm² at 2.91–3.16 Å", "structure": {"cell_A": [[4.467, 5.95, 0.0], [-8.933, 5.95, 0.0], [0.0, 0.0, 46.08]], "symbols": "Te Te Te Te Te Te Te Te Te Te Te Te Te Te Te Te Te Te Te Te Te Te Te Te Te Te Te Te Te Te Te Te Te Te Te Te Te Te Te Te Te Te Te Te Te Te Te Te Te Te Te Te Te Te B B B B B B B B B B Y B B B B B B B B B B B B Y B B B B B B B B B B B B Y B B B B B B B B B B B B Y B B B B B B B B B B B B Y B B B B B B B B B B B B Y B B B B B B B B B B B B Y B B B B B B B B B B B B Y B B", "substrate_atoms": 54, "positions_from_the_learned_potential_A": [[-1.72, 5.84, 6.53], [-3.4, 7.85, 7.44], [-1.65, 9.83, 8.56], [-3.89, 5.94, 10.45], [-1.18, 7.93, 11.46], [-3.87, 9.92, 12.49], [-1.64, 5.95, 14.31], [-3.42, 7.93, 15.33], [-1.64, 9.92, 16.36], [-3.87, 5.95, 18.17], [-1.18, 7.93, 19.2], [-3.87, 9.92, 20.23], [-1.64, 5.95, 22.04], [-3.42, 7.93, 23.07], [-1.58, 9.95, 24.15], [-3.87, 5.7, 25.82], [-0.08, 8.34, 27.02], [-2.86, 8.37, 28.52], [-6.18, 5.84, 6.53], [1.07, 1.9, 7.44], [2.82, 3.88, 8.56], [-8.36, 5.94, 10.45], [-5.65, 7.93, 11.46], [0.59, 3.97, 12.49], [-6.11, 5.95, 14.31], [1.05, 1.98, 15.33], [2.83, 3.97, 16.36], [-8.34, 5.95, 18.17], [-5.65, 7.93, 19.2], [0.59, 3.97, 20.23], [-6.11, 5.95, 22.04], [1.05, 1.98, 23.07], [2.68, 4.01, 24.11], [-8.09, 5.62, 27.0], [-5.59, 6.81, 27.75], [1.82, 5.28, 28.59], [2.75, 5.84, 6.53], [1.07, 7.85, 7.44], [-1.65, 3.88, 8.56], [0.57, 5.94, 10.45], [-1.18, 1.98, 11.46], [-3.87, 3.97, 12.49], [2.83, 5.95, 14.31], [1.05, 7.93, 15.33], [-1.64, 3.97, 16.36], [0.59, 5.95, 18.17], [-1.18, 1.98, 19.2], [-3.87, 3.97, 20.23], [2.83, 5.95, 22.04], [1.05, 7.93, 23.07], [-1.62, 3.95, 24.14], [-2.05, 1.61, 26.11], [0.34, 2.36, 27.68], [-2.15, 4.74, 28.68], [1.48, 5.72, 39.37], [-2.39, 2.8, 39.55], [-6.66, 8.55, 39.36], [-1.33, 4.18, 39.52], [-8.51, 6.12, 39.35], [1.95, 7.18, 38.85], [2.06, 4.15, 38.93], [0.22, 4.79, 38.8], [3.26, 5.8, 38.91], [-7.3, 7.13, 38.62], [-0.41, 2.46, 37.81], [0.44, 6.42, 38.03], [-5.47, 10.34, 37.91], [-7.23, 7.05, 36.9], [1.92, 4.0, 37.0], [1.93, 7.0, 37.02], [3.33, 5.88, 36.95], [0.33, 4.88, 36.99], [1.89, 2.58, 36.08], [-2.59, 2.49, 36.13], [0.31, 0.42, 36.08], [-1.15, 4.45, 36.12], [1.78, 5.51, 36.12], [-4.85, 9.92, 35.23], [0.35, 2.02, 35.23], [-1.11, 2.95, 35.23], [1.77, 5.51, 34.37], [-2.61, 2.48, 34.32], [1.87, 2.57, 34.36], [-1.14, 4.46, 34.3], [0.27, 0.45, 34.34], [1.87, 7.0, 33.41], [1.91, 4.0, 33.49], [0.34, 4.9, 33.42], [3.3, 5.89, 33.49], [-7.12, 6.97, 33.58], [-0.38, 2.49, 32.66], [0.3, 6.5, 32.7], [3.28, 4.48, 32.32], [-7.12, 6.98, 31.94], [1.66, 3.87, 31.74], [1.66, 6.87, 31.61], [3.34, 6.14, 31.73], [0.39, 5.14, 31.6], [1.57, 2.34, 30.88], [-2.87, 2.4, 30.77], [0.47, 0.77, 30.9], [-1.11, 4.63, 30.84], [2.04, 5.31, 30.88], [-4.56, 10.4, 29.84], [0.09, 2.14, 29.88], [-1.41, 3.02, 30.18], [-2.99, 8.69, 39.37], [-6.86, 5.77, 39.55], [-2.19, 5.58, 39.36], [-5.79, 7.15, 39.52], [-4.04, 3.14, 39.35], [-2.52, 10.15, 38.85], [-2.41, 7.13, 38.93], [-4.25, 7.76, 38.8], [-1.2, 8.77, 38.91], [-2.83, 4.16, 38.62], [-4.87, 5.43, 37.81], [-4.02, 9.4, 38.03], [-1.01, 7.36, 37.91], [-2.76, 4.07, 36.9], [-2.55, 6.97, 37.0], [-2.54, 9.98, 37.02], [-1.14, 8.85, 36.95], [-4.14, 7.86, 36.99], [-2.58, 5.55, 36.08], [-7.06, 5.47, 36.13], [-4.16, 3.4, 36.08], [-5.61, 7.43, 36.12], [-2.69, 8.48, 36.12], [-0.39, 6.94, 35.23], [-4.12, 4.99, 35.23], [-5.58, 5.92, 35.23], [-2.63, 8.44, 34.37], [-7.15, 5.42, 34.38], [-2.68, 5.48, 34.27], [-5.59, 7.51, 34.37], [-4.13, 3.51, 34.26], [-2.73, 9.95, 33.47], [-2.74, 6.93, 33.4], [-4.16, 8.04, 33.48], [-1.17, 9.02, 33.44], [-2.61, 3.96, 33.38], [-4.9, 5.48, 32.6], [-4.14, 9.49, 32.34], [-1.17, 7.44, 32.68], [-2.54, 3.92, 31.66], [-2.57, 7.04, 31.61], [-2.55, 10.09, 31.69], [-1.22, 8.87, 31.63], [-4.23, 7.84, 31.7], [-2.57, 5.54, 30.84], [-6.92, 5.68, 30.84], [-4.21, 3.39, 30.8], [-5.8, 7.29, 30.9], [-2.86, 8.59, 30.86], [-0.41, 7.03, 29.89], [-4.14, 4.89, 30.02], [-5.48, 5.93, 29.8]], "relaxed_positions_A": [[-1.72, 5.84, 6.53], [-3.4, 7.85, 7.44], [-1.65, 9.83, 8.56], [-3.89, 5.94, 10.45], [-1.18, 7.93, 11.46], [-3.87, 9.92, 12.49], [-1.64, 5.95, 14.31], [-3.42, 7.93, 15.33], [-1.64, 9.92, 16.36], [-3.87, 5.95, 18.17], [-1.18, 7.93, 19.2], [-3.87, 9.92, 20.23], [-1.64, 5.95, 22.04], [-3.42, 7.93, 23.07], [-1.6, 9.93, 24.09], [-3.82, 5.74, 25.91], [-0.11, 8.13, 26.98], [-2.89, 8.37, 28.64], [-6.18, 5.84, 6.53], [1.07, 1.9, 7.44], [2.82, 3.88, 8.56], [-8.36, 5.94, 10.45], [-5.65, 7.93, 11.46], [0.59, 3.97, 12.49], [-6.11, 5.95, 14.31], [1.05, 1.98, 15.33], [2.83, 3.97, 16.36], [-8.34, 5.95, 18.17], [-5.65, 7.93, 19.2], [0.59, 3.97, 20.23], [-6.11, 5.95, 22.04], [1.05, 1.98, 23.07], [2.73, 4.0, 24.08], [-8.08, 5.67, 26.78], [-5.58, 6.86, 27.74], [1.8, 5.25, 28.68], [2.75, 5.84, 6.53], [1.07, 7.85, 7.44], [-1.65, 3.88, 8.56], [0.57, 5.94, 10.45], [-1.18, 1.98, 11.46], [-3.87, 3.97, 12.49], [2.83, 5.95, 14.31], [1.05, 7.93, 15.33], [-1.64, 3.97, 16.36], [0.59, 5.95, 18.17], [-1.18, 1.98, 19.2], [-3.87, 3.97, 20.23], [2.83, 5.95, 22.04], [1.05, 7.93, 23.07], [-1.64, 3.99, 24.1], [-2.13, 1.46, 26.0], [0.24, 2.34, 27.67], [-2.23, 4.69, 28.66], [1.46, 5.69, 39.43], [-2.41, 2.77, 39.61], [-6.67, 8.53, 39.42], [-1.34, 4.15, 39.58], [-8.52, 6.09, 39.41], [1.93, 7.15, 38.91], [2.04, 4.13, 38.99], [0.21, 4.76, 38.85], [3.25, 5.77, 38.97], [-7.31, 7.11, 38.68], [-0.42, 2.43, 37.87], [0.43, 6.4, 38.09], [-5.49, 10.32, 37.97], [-7.24, 7.02, 36.96], [1.9, 3.97, 37.06], [1.91, 6.98, 37.08], [3.32, 5.85, 37.01], [0.31, 4.86, 37.05], [1.88, 2.55, 36.14], [-2.61, 2.47, 36.19], [0.29, 0.4, 36.13], [-1.16, 4.43, 36.18], [1.76, 5.48, 36.17], [-4.87, 9.89, 35.29], [0.33, 1.99, 35.29], [-1.13, 2.92, 35.29], [1.77, 5.48, 34.42], [-2.62, 2.45, 34.36], [1.88, 2.55, 34.42], [-1.14, 4.43, 34.35], [0.27, 0.42, 34.4], [1.85, 6.96, 33.47], [1.92, 3.99, 33.53], [0.34, 4.89, 33.48], [3.28, 5.85, 33.52], [-7.15, 6.95, 33.64], [-0.42, 2.48, 32.69], [0.3, 6.48, 32.72], [3.27, 4.45, 32.25], [-7.13, 6.97, 32.01], [1.64, 3.82, 31.79], [1.65, 6.85, 31.65], [3.34, 6.14, 31.77], [0.4, 5.12, 31.65], [1.56, 2.31, 30.92], [-2.86, 2.37, 30.78], [0.46, 0.79, 30.97], [-1.12, 4.61, 30.9], [2.08, 5.25, 30.94], [-4.45, 10.6, 29.66], [0.08, 2.1, 29.89], [-1.4, 2.99, 30.21], [-3.01, 8.67, 39.43], [-6.87, 5.75, 39.61], [-2.2, 5.55, 39.42], [-5.81, 7.13, 39.58], [-4.06, 3.12, 39.41], [-2.53, 10.13, 38.91], [-2.42, 7.1, 38.99], [-4.26, 7.74, 38.85], [-1.22, 8.75, 38.97], [-2.85, 4.13, 38.68], [-4.89, 5.41, 37.87], [-4.04, 9.37, 38.09], [-1.02, 7.34, 37.97], [-2.78, 4.05, 36.96], [-2.56, 6.95, 37.06], [-2.55, 9.95, 37.08], [-1.15, 8.83, 37.01], [-4.15, 7.83, 37.05], [-2.59, 5.53, 36.14], [-7.07, 5.44, 36.19], [-4.17, 3.37, 36.13], [-5.63, 7.4, 36.18], [-2.71, 8.46, 36.17], [-0.4, 6.92, 35.29], [-4.13, 4.97, 35.29], [-5.6, 5.9, 35.29], [-2.67, 8.44, 34.42], [-7.16, 5.39, 34.43], [-2.68, 5.46, 34.32], [-5.6, 7.47, 34.41], [-4.15, 3.48, 34.32], [-2.75, 9.93, 33.5], [-2.72, 6.92, 33.46], [-4.16, 8.0, 33.53], [-1.19, 8.96, 33.51], [-2.63, 3.94, 33.43], [-4.89, 5.43, 32.64], [-4.14, 9.46, 32.26], [-1.17, 7.41, 32.7], [-2.56, 3.88, 31.7], [-2.57, 7.03, 31.65], [-2.53, 10.09, 31.73], [-1.23, 8.83, 31.68], [-4.26, 7.78, 31.75], [-2.55, 5.52, 30.88], [-6.87, 5.69, 30.89], [-4.22, 3.37, 30.82], [-5.8, 7.25, 30.95], [-2.94, 8.62, 30.93], [-0.43, 6.98, 29.86], [-4.15, 4.87, 30.04], [-5.47, 5.91, 29.79]], "largest_force_eV_per_A": 0.041}, "notes_on_the_results": {"warnings": ["The Fermi level has reached r²SCAN's own valence band, whose carriers hold it back, so the barriers are less sure. The edges are read just behind the relaxed atoms.", "A negative barrier's size isn't reliable, since the edges were corrected after the charge had settled, and the k-mesh misses the band's extremum. It means that there is little or no barrier, and that the other is about the gap.", "The joined cell has rearranged, moving an atom of Te in Te by 2.3 Å, and another search could end elsewhere."]}, "run_times": ["structure search with the learned potential PET-MAD and D3 (158 atoms): 408 s on 16 vCPUs (Intel Xeon).", "r²SCAN+rVV10 potentials and edges of a bulk crystal in our DFT code (3 atoms): 4 s on 16 vCPUs (AMD EPYC).", "HSE06 band edges of a bulk crystal in our DFT code (3 atoms): 7 s on 16 vCPUs (AMD EPYC).", "r²SCAN+rVV10 relaxation of a slab in our DFT code, 8 runs (54 to 158 atoms): 83 to 1,426 s each on 16 vCPUs (AMD EPYC, Intel Xeon).", "r²SCAN+rVV10 single point of a slab in our DFT code, 7 runs (54 to 158 atoms): 45 to 380 s each on 16 vCPUs (AMD EPYC, Intel Xeon)."]}